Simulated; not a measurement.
{"property": "nucleation of a metal on a surface: a small cluster", "metal": "Pt", "atoms": 3, "substrate": "bare GaAs(110)", "series": ["Pt clusters on bare GaAs(110), by the number of atoms", "Clusters of 3 atoms on bare GaAs(110), by the metal", "Clusters of 3 Pt atoms, by the substrate"], "slab": "The slab was cut from the bulk crystal, with 5 atomic layers and a bare, relaxed back. The lowest 2 are held. Its cell has 60 atoms.", "method": "Plane-wave PAW DFT, with a dipole correction, a 2×2 k-mesh shifted off Γ and 0.03 eV of Gaussian smearing, from which the energies are extrapolated to none. r²SCAN+rVV10 (cutoff 570 eV) chose the structures. PBEsol (420 eV) and rev-vdW-DF2 (420 eV) relaxed those again wherever they give a value, with no wider search. All are on r²SCAN+rVV10's lattice. In the DFT code each final energy had a search for lower electronic states with collinear spins, which doesn't try every magnetic order. There is no spin–orbit, zero-point or thermal term, and no vibrations were calculated. The free atom is in each method's lowest state, which needn't be the real atom's.", "search": "The learned potentials PET-MAD-S v1.6.0 and PET-OMat-S v1.0.0 (with D3) and a third one relaxed 530 random, grown and altered starts, and any that split or came within 4.3 Å of its periodic image was dropped. r²SCAN+rVV10 at 450 eV on a 1×1 k-mesh shifted off Γ began to relax 8 of their low structures, and went on with 1, of which 1 had the full settings. A potential also chose some of the relaxations' steps, but every structure here ends on DFT's own forces (at most 0.06 eV/Å, or 0.08 in the other relaxed methods).", "definitions": "On the learned potentials most of this metal's clusters break bonds of this surface, so flat and heaped ones aren't compared. The energies are of the lowest structure that was met by relaxing clusters onto the surface, and include any reaction, so the binding against free atoms is only a lower bound. A positive binding is a gain.", "known_errors": "This method missed our own marks against measurements. In r²SCAN+rVV10, dimers' binding on metals had a median error of 47% (0.09 eV; always guessing the measured median gives 34%), too strong in 6 of 14, with the right sign in 10 of 11 changes over 0.1 eV. Lone atoms' binding, nearly all on metals, had a median error of 26% (0.53 eV; always guessing the measured median gives 15%), too strong in 21 of 26, with the right sign in 48 of 62 changes over 0.1 eV. Whether the flat cluster of six is the lower gave the observed wetting in 50 of 59 pairs, and wrongly said 'wets' in 9 and 'does not wet' in 0, while guessing that metals alone are wetted gets 50. No nitride, silica or passivated face was among these. A search of twice the effort from another seed, on 5 random pairs of this sort, ended over 0.1 eV lower for 3 of 10 structures and as much higher for 1 (by at most 0.6 eV, or 4% of that one's binding against free atoms).", "doubts": ["Some of these results are doubtful; see the notes after them."], "energies_eV": {"binding per atom, against lone adatoms": {"r²SCAN+rVV10": 0.6, "PBEsol": 0.56, "rev-vdW-DF2": 0.63}, "energy per atom over the bulk metal": {"r²SCAN+rVV10": 0.44, "PBEsol": 0.22, "rev-vdW-DF2": 0.27}, "binding per atom, against free atoms": {"r²SCAN+rVV10": 5.67, "PBEsol": 6.19, "rev-vdW-DF2": 5.63}}, "agreement_on_the_sign": {"binding per atom, against lone adatoms": "all 3 methods agree"}, "structures_in_r²SCAN+rVV10": {"surface_cell_ang": [[11.98, 0.0], [0.0, 11.3]], "lowest": {"shape": "planar", "distances_between_neighbours_ang": [2.78, 2.81], "each_atom's_nearest_in_the_slab_ang": ["Ga 2.41, Ga 2.43, As 2.47, Ga 2.49, Ga 2.54", "Ga 2.41, As 2.42, Ga 2.59, As 2.61", "As 2.42, As 2.43, As 2.43, Ga 2.44"], "heights_over_the_clean_slab's_highest_atom_but_H_ang": [0.05, 0.59, -0.43], "slab_bonds_parted": {"As–Ga": 4}, "largest_move_of_a_slab_atom_but_H_ang": 2.75, "bader_charge_e": -1.95, "atoms'_Hirshfeld_moments_muB": [0.0, 0.0, 0.0], "moment_of_the_cell_muB": 0.0, "highest_filled_and_lowest_empty_level_on_the_mesh_from_the_vacuum_eV": [-5.15, -4.49], "binding_within_the_cluster_lifted_off_and_frozen_eV": 4.51, "binding_of_that_frozen_cluster_to_the_slab_eV": 12.49, "distance_to_its_periodic_image_ang": 7.6, "atoms_from_its_middle_ang": ["Pt -0.42 -2.21 -0.02", "Pt -0.93 0.47 0.52", "Pt 1.35 1.75 -0.50"], "nearest_slab_atoms_ang": ["Ga -2.06 -3.82 -0.74", "Ga -2.67 1.73 -0.57", "As -2.27 -1.36 1.37", "As -0.53 3.04 0.29", "Ga 1.43 -3.58 -0.79", "As 1.80 0.25 -2.36", "As 3.44 2.96 -0.18", "Ga 1.45 -0.54 0.35", "Ga -0.25 -1.17 -2.28", "Ga -0.28 4.08 -2.04", "As -2.30 0.22 -2.45"]}}, "lone_adatom": {"binding_against_the_free_atom_eV": {"r²SCAN+rVV10": 5.07, "PBEsol": 5.63, "rev-vdW-DF2": 5.0}, "in_r²SCAN+rVV10": {"each_atom's_nearest_in_the_slab_ang": ["Ga 2.47, Ga 2.47, Ga 2.62, As 2.64, As 2.67"], "heights_over_the_clean_slab's_highest_atom_but_H_ang": [-0.34], "largest_move_of_a_slab_atom_but_H_ang": 0.31, "bader_charge_e": -0.56, "atoms'_Hirshfeld_moments_muB": [0.0], "moment_of_the_cell_muB": 0.0, "highest_filled_and_lowest_empty_level_on_the_mesh_from_the_vacuum_eV": [-5.23, -3.89]}}, "free_atom's_unpaired_electrons": {"r²SCAN+rVV10": 2.0, "PBEsol": 2.0, "rev-vdW-DF2": 2.0, "HSE06+D3(BJ)": 2.0}, "bulk_metal_cohesive_energy_eV": {"r²SCAN+rVV10": 6.11, "PBEsol": 6.41, "rev-vdW-DF2": 5.9}, "clean_slab_in_r²SCAN+rVV10": {"band_edges_from_the_vacuum_on_a_2x2_mesh_through_Gamma_eV": [-5.17, -4.16]}, "other_runs": "Those of the lone adatom, the clean slab and the other references are in this pair's record of two atoms, and each smaller cluster's in its own.", "notes_on_the_results": {"doubts": ["An atom of the lowest cluster of 2 lies 0.7 Å below the slab's highest atom but H, and so in the surface or a hollow of it.", "On the learned potentials, bonds of the slab parted under 78% of the clusters of four that were let down on it. Such structures are many, so a lower one may well have been missed, for the lone adatom too.", "The program questioned the state or energy of the free atom in PBEsol (fractionally_occupied_shell) and the free atom in rev-vdW-DF2 (fractionally_occupied_shell)."]}, "run_times": ["relaxations with a learned potential, and not DFT, 2 runs (63 atoms): 9 to 11 s each on one shared H100.", "search for a cluster's structures on the learned potential PET-MAD-S v1.6.0 (63 atoms): 754 s on 8 vCPUs (AMD EPYC).", "search for a cluster's structures on the learned potential PET-OMat-S v1.0.0 (63 atoms): 456 s on 8 vCPUs (AMD EPYC).", "r²SCAN+rVV10 points of a first look at a cluster, in the DFT code, 5 runs (63 atoms): 143 to 622 s each on 8 vCPUs (AMD EPYC, Intel Xeon).", "r²SCAN+rVV10 points of a first look at a cluster (first steps chosen on PET-OMat-S v1.0.0, corrected to them), in the DFT code (63 atoms): 227 s on 8 vCPUs (AMD EPYC 9755).", "r²SCAN+rVV10 points of a first look at a cluster (first steps chosen on PET-MAD-S v1.6.0, corrected to them), in the DFT code, 2 runs (63 atoms): 188 to 195 s each on 8 vCPUs (AMD EPYC, Intel Xeon).", "r²SCAN+rVV10 points that relax a cluster (first steps chosen on PET-OMat-S v1.0.0, corrected to them), in the DFT code (63 atoms): 38 s on 8 vCPUs (AMD EPYC).", "r²SCAN+rVV10 points that relax a cluster, with the search for lower states (first steps chosen on PET-OMat-S v1.0.0, corrected to them), in the DFT code (63 atoms): 706 s on 16 vCPUs (Intel Xeon 6975P-C).", "PBEsol points that relax a cluster, with the search for lower states (first steps chosen on PET-OMat-S v1.0.0, corrected to them), in the DFT code (63 atoms): 321 s on 16 vCPUs (Intel Xeon).", "rev-vdW-DF2 points that relax a cluster, with the search for lower states (first steps chosen on PET-OMat-S v1.0.0, corrected to them), in the DFT code (63 atoms): 347 s on 16 vCPUs (AMD EPYC).", "r²SCAN+rVV10 single points of a cluster lifted off its slab, with the search for lower states, in the DFT code (3 atoms): 473 s on 8 vCPUs (AMD EPYC)."]}